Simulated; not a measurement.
{"series": "Adsorption of the hydrides of C, N, O and F on α-cristobalite SiO₂(101) with 4.9 F per nm²", "what_changes": "the element", "about": "These values are gathered from the members' own records, and the series may have further members that aren't given here. A pair of members is compared in the methods that have both. The methods disagree on it if two put it in opposite orders, each by more than any stated margin, and it's otherwise too close to tell if one is within that margin. Signs are counted likewise. A percentage is null where the mean size is within the margin. Agreement between methods doesn't show that they're right.", "quantities": [{"quantity": "adsorption energy, in eV", "methods_and_checks": ["Plane-wave PAW DFT, with one adsorbate in a periodic slab's cell. A learned potential proposed the poses, r²SCAN+rVV10 relaxed the best, and the other functionals took its lowest structure, which they relaxed again on metals and left as it was elsewhere, so another form may be lower in them. Each value is for the lowest structure found in which the adsorbate stays whole, counted from the clean slab and the free adsorbate, and is negative for binding. A member that reacted in every start, or in effect in its lowest structure, is missing. Reactions weren't searched for and no barrier was calculated, so a member with no remark on a lower product may be only metastable too. Members can also differ in their cell, as each one's coverage shows, and unlike surfaces in their slab's thickness and in how fully they're ended."], "members": [{"member": "CH4", "note": "0.6 per nm²; no bond to the surface; its class is unchecked against measurements", "r²SCAN+rVV10": -0.16, "rev-vdW-DF2": -0.13, "RPBE-D3": -0.16, "HSE06-D3": -0.16, "ωB97M-V": -0.16}, {"member": "NH3", "note": "0.6 per nm²; no bond to the surface; its class is unchecked against measurements", "r²SCAN+rVV10": -0.34, "rev-vdW-DF2": -0.28, "RPBE-D3": -0.28, "HSE06-D3": -0.31, "ωB97M-V": -0.33}, {"member": "H2O", "note": "0.6 per nm²; no bond to the surface; its class is unchecked against measurements", "r²SCAN+rVV10": -0.35, "rev-vdW-DF2": -0.26, "RPBE-D3": -0.24, "HSE06-D3": -0.27, "ωB97M-V": -0.33}, {"member": "HF", "note": "0.6 per nm²; hydrogen-bonded; its class is unchecked against measurements", "r²SCAN+rVV10": -0.27, "rev-vdW-DF2": -0.19, "RPBE-D3": -0.16, "HSE06-D3": -0.17, "ωB97M-V": -0.22}], "agreement": {"margin": 0.05, "all methods": {"on_each_member's_sign": {"agree": 4, "disagree": 0}, "on_each_pair's_order": {"agree": 4, "disagree": 0, "too_close_to_tell": 2}}, "rev-vdW-DF2 against r²SCAN+rVV10": {"on_each_member's_sign": {"agree": 4, "disagree": 0}, "on_each_pair's_order": {"agree": 5, "disagree": 0, "too_close_to_tell": 1}, "mean_difference": 0.065, "mean_absolute_difference_as_percent_of_the_mean_size": 23.2, "mean_absolute_difference_in_changes_between_members_as_percent_of_their_mean_size": 31.2}, "RPBE-D3 against r²SCAN+rVV10": {"on_each_member's_sign": {"agree": 4, "disagree": 0}, "on_each_pair's_order": {"agree": 4, "disagree": 0, "too_close_to_tell": 2}, "mean_difference": 0.07, "mean_absolute_difference_as_percent_of_the_mean_size": 25.0, "mean_absolute_difference_in_changes_between_members_as_percent_of_their_mean_size": 59.4}, "HSE06-D3 against r²SCAN+rVV10": {"on_each_member's_sign": {"agree": 4, "disagree": 0}, "on_each_pair's_order": {"agree": 4, "disagree": 0, "too_close_to_tell": 2}, "mean_difference": 0.0525, "mean_absolute_difference_as_percent_of_the_mean_size": 18.7, "mean_absolute_difference_in_changes_between_members_as_percent_of_their_mean_size": 54.7}, "ωB97M-V against r²SCAN+rVV10": {"on_each_member's_sign": {"agree": 4, "disagree": 0}, "on_each_pair's_order": {"agree": 5, "disagree": 0, "too_close_to_tell": 1}, "mean_difference": 0.02, "mean_absolute_difference_as_percent_of_the_mean_size": 7.1, "mean_absolute_difference_in_changes_between_members_as_percent_of_their_mean_size": 25.0}}}]}